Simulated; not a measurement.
{"formula": "Y4Cu2Ga5", "space_group": "P2/m", "property": "Bader charges", "method": {"name": "r²SCAN, with Bader's analysis of the density", "program": "our DFT code", "known_error": "In our tests on over 100 crystals, our DFT code's and VASP's mean charges of an element differed by 0.01 e in the median, and by about 0.3 e at most, in perchlorates, where our DFT code's match a calculation with all the electrons."}, "notes": ["Sites are numbered by element in the order of the structure's list, and are given only where an element's atoms differ by 0.05 e or more.", "A Bader charge is not an oxidation state: in a salt it's usually smaller, and in an alloy it also counts how the atoms share the space.", "Our own script averages the atoms' charges, and gives any maximum of the density on a bond between two like atoms of a non-metal or metalloid to those atoms.", "Electrons between the atoms, as in an electride, count as an atom's unless the density has a maximum there."], "caution": "The crystal's structure or ground state is in some doubt; see the notes after the results.", "values": {"mean_charges_e": {"Y": 1.57, "Cu": -1.0, "Ga": -0.86}, "charges_of_unlike_sites_e": {"Ga1": -0.73, "Ga2": -0.89, "Ga3": -0.89}, "mean_basin_volumes_Å3": {"Y": 16.3, "Cu": 19.6, "Ga": 24.5}}, "structure": {"cell": {"a": 6.965, "b": 3.642, "c": 8.979, "beta": 94.48}, "sites": [["Y", "2m", 0.2438, 0, 0.5656], ["Y", "2m", 0.3183, 0, 0.1243], ["Cu", "2n", 0.4348, 0.5, 0.3668], ["Ga", "1b", 0, 0.5, 0], ["Ga", "2n", 0.0601, 0.5, 0.3028], ["Ga", "2n", 0.3158, 0.5, 0.8388]], "relaxed_in": "r²SCAN", "starting_structure": "a guess, made by putting other elements into a known structure and scaling its cell"}, "ground_state": {"method": "r²SCAN", "program": "our DFT code", "energy_above_hull_meV_per_atom": 172, "magnetic_order": "none"}, "notes_on_the_results": {"notes": ["The remaining notes are on the crystal's structure and ground state.", "Started from a learned potential's guess instead, DFT relaxes the crystal into another form, with space group P2/m and 21.06 Å³ per atom, which is 33 meV per atom lower, and which the energy above the hull doesn't count."]}, "run_times": {"this_property": ["Our DFT code, r²SCAN single point with Bader charges (11 atoms, 378 k-points): 11 s on 16 vCPUs (AMD EPYC)."]}}